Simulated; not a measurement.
{"formula": "K3CmSb2O6", "space_group": "P-3m1", "property": "Bader charges", "method": {"name": "r²SCAN, with Bader's analysis of the density", "program": "our DFT code", "known_error": "In our tests on over 100 crystals, our DFT code's and VASP's mean charges of an element differed by 0.01 e in the median, and by about 0.3 e at most, in perchlorates, where our DFT code's match a calculation with all the electrons."}, "notes": ["A Bader charge is not an oxidation state: in a salt it's usually smaller, and in an alloy it also counts how the atoms share the space.", "Our own script averages the atoms' charges, and gives any maximum of the density on a bond between two like atoms of a non-metal or metalloid to those atoms.", "The values leave out spin–orbit coupling.", "The remaining notes are on the crystal's structure and ground state.", "Nearly all the compounds of Cm from which the hull is built are copies of like elements' compounds, so a missing competing phase is likelier than usual.", "The gap in r²SCAN is typically 20 to 30% too narrow, by our tests.", "With spin–orbit coupling a gap in r²SCAN is usually too narrow, so it needn't be nearer the real one than the gap without.", "r²SCAN can choose the wrong magnetic order, or give one to a crystal that really has none."], "values": {"mean_charges_e": {"K": 0.84, "Cm": 2.16, "Sb": 1.72, "O": -1.35}, "mean_basin_volumes_Å3": {"K": 19.8, "Cm": 17.2, "Sb": 26.7, "O": 17.2}}, "structure": {"cell": {"a": 6.138, "c": 7.139}, "sites": [["K", "1a", 0, 0, 0], ["K", "2d", "1/3", "2/3", 0.3576], ["Cm", "1b", 0, 0, 0.5], ["Sb", "2d", "1/3", "2/3", 0.8299], ["O", "6i", 0.1751, 0.8249, 0.6961]], "relaxed_in": "r²SCAN", "starting_structure": "a guess, made by putting other elements into another crystal's structure, with its cell estimated from like compounds, by learned potentials and a fit to DFT's volumes"}, "ground_state": {"method": "r²SCAN", "program": "our DFT code", "energy_above_hull_meV_per_atom": 0, "magnetic_order": "antiferromagnetic"}, "run_times": {"this_property": ["Our DFT code, r²SCAN single point with Bader charges (24 atoms, 90 k-points, spin-polarised): 51 s on 16 vCPUs (AMD EPYC)."]}}